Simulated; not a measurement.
{"series": "Ordered monolayers: R–NH₂ → RNH₂*; bare Cu₂O(111); 3.23 molecules per nm²", "what_changes": "the tail", "about": "These values are gathered from the members' own records, and the series may have further members that aren't given here. A pair of members is compared in the methods that have both. The methods disagree on it if two put it in opposite orders, each by more than any stated margin, and it's otherwise too close to tell if one is within that margin. Signs are counted likewise. A percentage is null where the mean size is within the margin. Agreement between methods doesn't show that they're right.", "quantities": [{"quantity": "the energy of the equation, per molecule, in eV", "methods_and_checks": ["Plane-wave PAW DFT in VASP 6.6.1, at 0 K with no vibrations. rev-vdW-DF2 relaxed the structures, and r²SCAN+rVV10, optB88-vdW and BEEF-vdW are single points on those. These calculations missed our marks against measured monolayers, as their changes of work function are off by 69 to 87%, mostly too negative, and their energies are unchecked. A second, harder search of 55 random layers found a packing over 0.1 eV lower for 3 of them, by up to 0.3 eV (16%). It moved their changes of work function, which depend strongly on the packing, by about 0.14 eV (12%) on average, and by up to 1.6 eV."], "members": [{"member": "R = butyl", "note": "One of the face's Cu has moved by 1.4 Å under the layer, and the values include that change of the face.", "rev-vdW-DF2": -1.89, "r²SCAN+rVV10": -2.01, "optB88-vdW": -2.06, "BEEF-vdW": -1.58}, {"member": "R = phenyl", "note": "One of the face's Cu has moved by 1.5 Å under the layer, and the values include that change of the face.", "rev-vdW-DF2": -1.67, "r²SCAN+rVV10": -1.82, "optB88-vdW": -1.86, "BEEF-vdW": -1.34}, {"member": "R = octyl", "note": "One of the face's Cu has moved by 1.5 Å under the layer, and the values include that change of the face.", "rev-vdW-DF2": -2.19, "r²SCAN+rVV10": -2.3, "optB88-vdW": -2.5, "BEEF-vdW": -1.85}, {"member": "R = 1H,1H,2H,2H-perfluorodecyl", "note": "One of the face's Cu has moved by 1.5 Å under the layer, and the values include that change of the face.", "rev-vdW-DF2": -2.31, "r²SCAN+rVV10": -2.64, "optB88-vdW": -2.89, "BEEF-vdW": -2.23}, {"member": "R = dodecyl", "note": "One of the face's Cu has moved by 1.4 Å under the layer, and the values include that change of the face.", "rev-vdW-DF2": -2.5, "r²SCAN+rVV10": -2.59, "optB88-vdW": -2.94, "BEEF-vdW": -2.15}, {"member": "R = octadecyl", "note": "One of the face's Cu has moved by 1.5 Å under the layer, and the values include that change of the face.", "rev-vdW-DF2": -2.97, "r²SCAN+rVV10": -3.04, "optB88-vdW": -3.59, "BEEF-vdW": -2.56}], "agreement": {"margin": 0.1, "all methods": {"on_each_member's_sign": {"agree": 6, "disagree": 0}, "on_each_pair's_order": {"agree": 14, "disagree": 0, "too_close_to_tell": 1}}, "r²SCAN+rVV10 against rev-vdW-DF2": {"on_each_member's_sign": {"agree": 6, "disagree": 0}, "on_each_pair's_order": {"agree": 14, "disagree": 0, "too_close_to_tell": 1}, "mean_difference": -0.145, "mean_absolute_difference_as_percent_of_the_mean_size": 6.4, "mean_absolute_difference_in_changes_between_members_as_percent_of_their_mean_size": 17.6}, "optB88-vdW against rev-vdW-DF2": {"on_each_member's_sign": {"agree": 6, "disagree": 0}, "on_each_pair's_order": {"agree": 14, "disagree": 0, "too_close_to_tell": 1}, "mean_difference": -0.385, "mean_absolute_difference_as_percent_of_the_mean_size": 17.1, "mean_absolute_difference_in_changes_between_members_as_percent_of_their_mean_size": 42.0}, "BEEF-vdW against rev-vdW-DF2": {"on_each_member's_sign": {"agree": 6, "disagree": 0}, "on_each_pair's_order": {"agree": 14, "disagree": 0, "too_close_to_tell": 1}, "mean_difference": 0.303, "mean_absolute_difference_as_percent_of_the_mean_size": 13.5, "mean_absolute_difference_in_changes_between_members_as_percent_of_their_mean_size": 21.1}}}, {"quantity": "the change of work function, in eV", "methods_and_checks": ["Plane-wave PAW DFT in VASP 6.6.1, at 0 K with no vibrations. rev-vdW-DF2 relaxed the structures, and r²SCAN+rVV10, optB88-vdW and BEEF-vdW are single points on those. These calculations missed our marks against measured monolayers, as their changes of work function are off by 69 to 87%, mostly too negative, and their energies are unchecked. A second, harder search of 55 random layers found a packing over 0.1 eV lower for 3 of them, by up to 0.3 eV (16%). It moved their changes of work function, which depend strongly on the packing, by about 0.14 eV (12%) on average, and by up to 1.6 eV."], "members": [{"member": "R = butyl", "note": "One of the face's Cu has moved by 1.4 Å under the layer, and the values include that change of the face.", "rev-vdW-DF2": -2.35, "r²SCAN+rVV10": -2.39, "optB88-vdW": -2.36, "BEEF-vdW": -2.3}, {"member": "R = phenyl", "note": "One of the face's Cu has moved by 1.5 Å under the layer, and the values include that change of the face.", "rev-vdW-DF2": -1.77, "r²SCAN+rVV10": -1.8, "optB88-vdW": -1.79, "BEEF-vdW": -1.74}, {"member": "R = octyl", "note": "One of the face's Cu has moved by 1.5 Å under the layer, and the values include that change of the face.", "rev-vdW-DF2": -2.35, "r²SCAN+rVV10": -2.38, "optB88-vdW": -2.36, "BEEF-vdW": -2.3}, {"member": "R = 1H,1H,2H,2H-perfluorodecyl", "note": "One of the face's Cu has moved by 1.5 Å under the layer, and the values include that change of the face.", "rev-vdW-DF2": -1.0, "r²SCAN+rVV10": -1.02, "optB88-vdW": -1.01, "BEEF-vdW": -0.95}, {"member": "R = dodecyl", "note": "One of the face's Cu has moved by 1.4 Å under the layer, and the values include that change of the face.", "rev-vdW-DF2": -2.33, "r²SCAN+rVV10": -2.37, "optB88-vdW": -2.35, "BEEF-vdW": -2.29}, {"member": "R = octadecyl", "note": "One of the face's Cu has moved by 1.5 Å under the layer, and the values include that change of the face.", "rev-vdW-DF2": -2.33, "r²SCAN+rVV10": -2.37, "optB88-vdW": -2.35, "BEEF-vdW": -2.29}], "agreement": {"margin": 0.3, "all methods": {"on_each_member's_sign": {"agree": 6, "disagree": 0}, "on_each_pair's_order": {"agree": 9, "disagree": 0, "too_close_to_tell": 6}}, "r²SCAN+rVV10 against rev-vdW-DF2": {"on_each_member's_sign": {"agree": 6, "disagree": 0}, "on_each_pair's_order": {"agree": 9, "disagree": 0, "too_close_to_tell": 6}, "mean_difference": -0.0333, "mean_absolute_difference_as_percent_of_the_mean_size": 1.6, "mean_absolute_difference_in_changes_between_members_as_percent_of_their_mean_size": 1.6}, "optB88-vdW against rev-vdW-DF2": {"on_each_member's_sign": {"agree": 6, "disagree": 0}, "on_each_pair's_order": {"agree": 9, "disagree": 0, "too_close_to_tell": 6}, "mean_difference": -0.015, "mean_absolute_difference_as_percent_of_the_mean_size": 0.7, "mean_absolute_difference_in_changes_between_members_as_percent_of_their_mean_size": 1.1}, "BEEF-vdW against rev-vdW-DF2": {"on_each_member's_sign": {"agree": 6, "disagree": 0}, "on_each_pair's_order": {"agree": 9, "disagree": 0, "too_close_to_tell": 6}, "mean_difference": 0.0433, "mean_absolute_difference_as_percent_of_the_mean_size": 2.1, "mean_absolute_difference_in_changes_between_members_as_percent_of_their_mean_size": 1.6}}}]}